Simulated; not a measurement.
{"what": "the Hf 4f XPS line, atom by atom", "series": ["the Hf 4f line in this stack, by the atom's bonds and depth, with typical atoms of the commonest and the most unlike bondings", "the core lines of orthorhombic Hf₀.₅Zr₀.₅O₂(100) on amorphous SiO₂ and of stacks of the same bonding, by the share of Zr among Hf and Zr"], "stack": "orthorhombic Hf₀.₅Zr₀.₅O₂(100) on amorphous SiO₂", "model": "The clean cell has 261 atoms and is 11.3 × 11.3 Å in the plane. It repeats 13 Å of orthorhombic Hf₀.₅Zr₀.₅O₂ and 13 Å of amorphous SiO₂, with no vacuum. The periodic stack has 13 Å of orthorhombic Hf₀.₅Zr₀.₅O₂(100), at its own lattice, and 13 Å of amorphous SiO₂, with two abrupt interfaces and no hydrogen. The crystal's longest axis is normal to the interfaces, so it is polarised along them, and not across them. The glass was melted and quenched between the crystal's faces, with springs to keep the crystal whole, on the learned potential NEP89, and then annealed on the learned potential PET-MAD, while a restraint kept the layers from polarising along the normal. This one was chosen from 8 that r²SCAN relaxed, by their energies, gaps, built-in fields and odd coordinations. It was made with Hf, of which Zr then replaced half, in an ordered pattern. r²SCAN aged it by keeping whichever of 252 local disturbances lowered it, and relaxed its atoms and its period. It is one model of many possible local structures.", "method": "XPS binding energies by ΔSCF in VASP 6.6.1, with plane waves to 420 eV and PAW potentials, in the screened hybrid HSE06, the meta-GGA r²SCAN and the GGA PBEsol, each self-consistent. A binding energy is the total energy with one core electron taken from one atom, less the ground state's, with the atoms held. The valence electrons relax about the hole. The hole is spherical and has no spin, and the other core electrons are frozen, so there are no multiplets, spin–orbit splittings, satellites or widths. The structures were relaxed beforehand in our DFT code's HSE06. The runs have the one k-point (¼, ¼, ¼). The electron leaves the cell, and the hole's periodic images are removed by this study's own solution of Komsa and Pasquarello's model, with the layers' calculated optical permittivities. That leaves a lone hole at its nearest interface, with the thick layer on each side going on for ever, and with any layer of under 8.5 Å between them as it is. No layer has free carriers. The PAW files are Hf_sv_GW, O, Si_GW and Zr_sv. VASP's warning from BRMIX comes once, as a charged cell's run starts from neutral atoms' densities, and is harmless there. Where mixing didn't settle, a run went on by direct minimisation, and any error from FEXCP is that first try's.", "known_errors": "Against measurements, this study's HSE06 values (r²SCAN's at metals) were off on average by 0.32 eV (28.4%) in 55 shifts of atoms at interfaces or defects (with the right sign in 50 of the 51 of 0.3 eV or more), 0.33 eV (12.1%) in 16 shifts between layers (with the right sign in 16 of the 16 of 0.3 eV or more) and 0.42 eV (42% of a typical shift of 1 eV) in 38 lines counted from another element's or from a metal's Fermi level. Our marks are 25% with nine right signs in ten for each of the first two groups, and 0.5 eV for the third. By those, the first misses. Without GeO₂'s values, whose miss led us to change Ge's PAW file, the first group was 0.29 eV (26.6%) off, and the first misses. 49 more measured values have no calculated one. A measured peak's assignment to a bonding is itself often inferred, and some were measured on another shell, as Ga's and Ge's 3d. As a test of the frozen core, HSE06's shifts between gas molecules were set against all-electron ΔSCF in PySCF: Hf 4f was, on average over 3 shifts, 0.29 eV (21%) too large. In r²SCAN, a cell of twice the area moved six shifts in three clean stacks by up to 0.04 eV (4% of a shift of 1 eV), and a 4 × 4 mesh of k-points by up to 0.01. A shift between two layers includes this model's interface dipole. Its error can only be judged from the band offsets, which have the functional's own error too.", "conventions": "A shift is positive where the binding energy is higher, and counts from a layer's mean line in the clean stack: Hf 4f from that of the orthorhombic Hf₀.₅Zr₀.₅O₂. A mean line is that of the layer's regular inner atoms, with their mean initial state and the mean screening of up to three of them. A shift's initial-state part is that of the core's Kohn–Sham level in the ground state, and its final-state part is the rest, which comes from how the hole is screened. Each binding energy is calculated as a difference from the same line in a gas. A shift uses no measured value. The valence edge of orthorhombic Hf₀.₅Zr₀.₅O₂ is its bulk's, at the layer's middle in the clean stack, in each functional's own bands, and a crystal's includes spin–orbit coupling. Its distance from this cell's last filled level is our DFT code's, with r²SCAN's for PBEsol. A measurement from the Fermi level is higher by that level's height over the edge. An IAO charge is an atom's charge in our DFT code's intrinsic atomic orbitals, in HSE06, without the hole. Atoms keep their numbers in the clean stack. A depth counts from the plane that divides two layers, which an interface's own atoms can lie on either side of. Interface 1 is orthorhombic Hf₀.₅Zr₀.₅O₂(100) under amorphous SiO₂. Interface 2 is orthorhombic Hf₀.₅Zr₀.₅O₂(100) over amorphous SiO₂.", "mean_lines": [{"line": "Hf 4f", "layer": "orthorhombic Hf₀.₅Zr₀.₅O₂", "inner_atoms": 15, "of_which_a_hole_counts_in_the_mean": 3, "shift_eV": "the zero", "Hf 4f binding energy from the valence edge of orthorhombic Hf₀.₅Zr₀.₅O₂, less that of gaseous HfF₄ from the vacuum, eV": {"HSE06": -11.66, "r²SCAN": -10.88, "PBEsol": -10.62}, "standard_deviation_of_their_initial_state_shifts_in_PBEsol_eV": 0.1, "slope_of_the_layer's_initial_state_shifts_along_z_in_PBEsol_eV_per_nm": 0.14, "part of the line that is screening by the other layers, in the continuum model, eV": 0.06}], "atoms_with_a_hole": [{"atom": "Hf27", "place": "6.4 Å into the orthorhombic Hf₀.₅Zr₀.₅O₂ from interface 1", "bonds_angstrom": {"O54": 2.032, "O67": 2.126, "O57": 2.131, "O69": 2.139, "O81": 2.162, "O78": 2.215, "O77": 2.232}, "iao_charge": 1.54, "Hf 4f shift, eV": {"HSE06": 0.04, "r²SCAN": 0.04, "PBEsol": 0.04}, "parts_of_PBEsol's_shift_eV": {"initial_state": 0.05, "final_state": -0.01}}, {"atom": "Hf26", "place": "6.4 Å into the orthorhombic Hf₀.₅Zr₀.₅O₂ from interface 1", "bonds_angstrom": {"O59": 2.023, "O63": 2.082, "O65": 2.108, "O51": 2.148, "O83": 2.215, "O79": 2.221, "O75": 2.245}, "iao_charge": 1.55, "Hf 4f shift, eV": {"HSE06": -0.01, "r²SCAN": -0.01, "PBEsol": 0.0}, "parts_of_PBEsol's_shift_eV": {"initial_state": 0.0, "final_state": 0.0}}, {"atom": "Hf38", "place": "3.7 Å into the orthorhombic Hf₀.₅Zr₀.₅O₂ from interface 1", "bonds_angstrom": {"O81": 2.062, "O106": 2.076, "O94": 2.129, "O130": 2.13, "O73": 2.144, "O61": 2.258, "O115": 2.261}, "iao_charge": 1.55, "Hf 4f shift, eV": {"HSE06": -0.01, "r²SCAN": -0.01, "PBEsol": -0.01}, "parts_of_PBEsol's_shift_eV": {"initial_state": -0.03, "final_state": 0.02}}, {"atom": "Hf48", "place": "0.9 Å into the orthorhombic Hf₀.₅Zr₀.₅O₂ from interface 1", "bonds_angstrom": {"O145": 2.042, "O241": 2.056, "O197": 2.059, "O128": 2.062, "O118": 2.192, "O107": 2.299}, "iao_charge": 1.65, "Hf 4f shift, eV": {"HSE06": 0.6, "r²SCAN": 0.56, "PBEsol": 0.54}, "parts_of_PBEsol's_shift_eV": {"initial_state": 0.37, "final_state": 0.17}}, {"atom": "Hf9", "place": "1.1 Å into the orthorhombic Hf₀.₅Zr₀.₅O₂ from interface 2", "bonds_angstrom": {"O123": 2.067, "O248": 2.084, "O230": 2.122, "O102": 2.192, "O188": 2.239, "O139": 2.312, "O112": 2.353, "O91": 2.508}, "iao_charge": 1.64, "Hf 4f shift, eV": {"HSE06": 0.41, "r²SCAN": 0.39, "PBEsol": 0.37}, "parts_of_PBEsol's_shift_eV": {"initial_state": 0.27, "final_state": 0.1}}], "agreement_of_the_functionals_on_those_shifts": {"margin": 0.1, "all methods": {"on_each_atom's_sign": {"agree": 2, "disagree": 0, "too_close_to_tell": 3}, "on_each_pair's_order": {"agree": 7, "disagree": 0, "too_close_to_tell": 3}}, "r²SCAN against HSE06": {"on_each_atom's_sign": {"agree": 2, "disagree": 0, "too_close_to_tell": 3}, "on_each_pair's_order": {"agree": 7, "disagree": 0, "too_close_to_tell": 3}, "mean_difference": -0.012, "mean_absolute_difference_as_percent_of_the_mean_size": 5.6, "mean_absolute_difference_in_changes_between_atoms_as_percent_of_their_mean_size": 6.1}, "PBEsol against HSE06": {"on_each_atom's_sign": {"agree": 2, "disagree": 0, "too_close_to_tell": 3}, "on_each_pair's_order": {"agree": 7, "disagree": 0, "too_close_to_tell": 3}, "mean_difference": -0.018, "mean_absolute_difference_as_percent_of_the_mean_size": 10.3, "mean_absolute_difference_in_changes_between_atoms_as_percent_of_their_mean_size": 11.0}}, "PBEsol's initial-state shifts of all the Hf atoms, with no hole": [{"layer": "orthorhombic Hf₀.₅Zr₀.₅O₂", "bonded_to": "six O", "atoms": 2, "mean_eV": 0.22, "range_eV": [0.08, 0.37]}, {"layer": "orthorhombic Hf₀.₅Zr₀.₅O₂", "bonded_to": "seven O", "atoms": 21, "mean_eV": -0.04, "range_eV": [-0.25, 0.26]}, {"layer": "orthorhombic Hf₀.₅Zr₀.₅O₂", "bonded_to": "eight O", "atoms": 2, "mean_eV": 0.29, "range_eV": [0.27, 0.31]}], "median minutes for one hole on 32 CPUs, with each functional starting from the last one's orbitals": {"PBEsol": 12.7, "r²SCAN": 5.8, "HSE06": 35.3}, "run_times": ["single points of the ground state in VASP, in PBEsol, then r²SCAN, then HSE06 (261 atoms): 6,824 s on 32 vCPUs (AMD EPYC).", "single points with a core hole in VASP, in PBEsol, then r²SCAN, then HSE06, 5 runs (261 atoms): 2,379 to 3,573 s each on 32 vCPUs (AMD EPYC, Intel Xeon)."]}